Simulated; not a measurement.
{"property": "nucleation of a metal on a surface: a small cluster, flat against heaped", "metal": "Ag", "atoms": 5, "substrate": "Rh(111)", "series": ["Ag clusters on Rh(111), by the number of atoms", "Clusters of 5 atoms on Rh(111), by the metal", "Clusters of 5 Ag atoms, by the substrate"], "slab": "The slab was cut from the bulk crystal, and its lowest 32 atoms are held. Its cell has 64 atoms.", "method": "Plane-wave PAW DFT, with a dipole correction, a 3×3 k-mesh and 0.15 eV of Gaussian smearing, from which the energies are extrapolated to none. PBEsol (cutoff 420 eV) chose the structures. r²SCAN+rVV10 (450 eV) and RPBE (420 eV) relaxed those again wherever they give a value, with no wider search. Each of these has its own lattice constant. In the DFT code each final energy had a search for lower electronic states with collinear spins, which doesn't try every magnetic order. There is no spin–orbit, zero-point or thermal term, and no vibrations were calculated. The free atom is in each method's lowest state, which needn't be the real atom's.", "search": "The learned potentials PET-MAD-S v1.6.0 and PET-OMat-S v1.0.0 (with D3) relaxed 200 random, grown and altered starts, and any that split or came within 4.3 Å of its periodic image was dropped. PBEsol at 420 eV on a 2×2 k-mesh shifted off Γ began to relax 21 of their low structures, and went on with 6, of which 2 had the full settings. A potential also chose some of the relaxations' steps, but every structure here ends on DFT's own forces (at most 0.06 eV/Å, or 0.08 in the other relaxed methods).", "definitions": "A cluster is heaped if an atom sits on top of others, or stands over 1.2 Å above one and clearly further from the slab, so an upright one counts. Any other is called flat, and can be tilted, puckered or even three-dimensional. Either may be a saddle. One under which a bond of the slab has parted counts apart, as reacted. Reactions, alloying and defects weren't searched for. But for their difference, the energies are of the lower of flat and heaped, and a positive binding is a gain.", "known_errors": "This method missed our own marks against measurements. In r²SCAN+rVV10, dimers' binding on metals had a median error of 47% (0.09 eV; always guessing the measured median gives 34%), too strong in 6 of 14, with the right sign in 10 of 11 changes over 0.1 eV. Lone atoms' binding, nearly all on metals, had a median error of 26% (0.53 eV; always guessing the measured median gives 15%), too strong in 21 of 26, with the right sign in 48 of 62 changes over 0.1 eV. Whether the flat cluster of six is the lower gave the observed wetting in 50 of 59 pairs, and wrongly said 'wets' in 9 and 'does not wet' in 0, while guessing that metals alone are wetted gets 50. No nitride, silica or passivated face was among these. A search of twice the effort from another seed, on 25 random pairs of this sort, ended over 0.1 eV lower for 8 of 129 structures and as much higher for 1 (by at most 1.2 eV, or 11% of that one's binding against free atoms). It found 6 forms that the first hadn't, and missed 3. With a denser mesh (and a metal one layer thicker) or a wider sheet, the binding per atom of 12 clusters of four against free atoms moved by at most 0.09 eV (2%). Heaped less flat moved by at most 0.11 eV (10% of its mean size), but for one case whose new search missed the lowest heap, by 2.0 eV.", "doubts": ["Some of these results are doubtful; see the notes after them."], "energies_eV": {"heaped less flat, for the whole cluster (positive if flat is lower)": {"PBEsol": 0.73, "r²SCAN+rVV10": 0.79, "RPBE": 0.5}, "binding per atom, against lone adatoms": {"PBEsol": 0.25, "r²SCAN+rVV10": 0.25, "RPBE": 0.12}, "binding of the last atom, against a lone adatom": {"PBEsol": 0.39, "r²SCAN+rVV10": 0.4, "RPBE": 0.2}, "energy per atom over the bulk metal": {"PBEsol": 0.05, "r²SCAN+rVV10": 0.05, "RPBE": -0.08}, "binding per atom, against free atoms": {"PBEsol": 3.04, "r²SCAN+rVV10": 3.12, "RPBE": 2.09}, "binding against two clusters, of 3 and 2 atoms": {"PBEsol": 0.54, "r²SCAN+rVV10": 0.55, "RPBE": 0.25}}, "agreement_on_the_sign": {"heaped less flat, for the whole cluster (positive if flat is lower)": "all 3 methods agree", "binding per atom, against lone adatoms": "all 3 methods agree"}, "structures_in_PBEsol": {"surface_cell_ang": [[10.69, 0.0], [5.35, 9.26]], "flat": {"shape": "planar", "raised_atoms": 0, "distances_between_neighbours_ang": [2.78, 2.78, 2.79, 2.79, 2.79, 2.82, 2.82], "each_atom's_nearest_in_the_slab_ang": ["Rh 2.68, Rh 2.74, Rh 2.75", "Rh 2.72, Rh 2.74, Rh 2.78", "Rh 2.75, Rh 2.76, Rh 2.80", "Rh 2.72, Rh 2.74, Rh 2.78", "Rh 2.68, Rh 2.74, Rh 2.75"], "heights_over_the_clean_slab's_highest_atom_but_H_ang": [2.23, 2.27, 2.3, 2.27, 2.23], "largest_move_of_a_slab_atom_but_H_ang": 0.05, "bader_charge_e": 0.24, "atoms'_Hirshfeld_moments_muB": [0.0, 0.0, 0.0, 0.0, 0.0], "moment_of_the_cell_muB": 0.0, "work_function_eV": 4.25, "binding_within_the_cluster_lifted_off_and_frozen_eV": 7.1, "binding_of_that_frozen_cluster_to_the_slab_eV": 8.1, "distance_to_its_periodic_image_ang": 5.1, "atoms_from_its_middle_ang": ["Ag -2.78 -0.97 -0.03", "Ag -1.40 1.46 0.01", "Ag 0.00 -0.99 0.04", "Ag 1.40 1.46 0.01", "Ag 2.78 -0.96 -0.03"], "nearest_slab_atoms_ang": ["Rh -4.04 -1.72 -2.27", "Rh 4.04 -1.72 -2.27", "Rh 1.34 2.97 -2.25", "Rh -1.34 2.97 -2.25", "Rh 2.71 0.63 -2.25", "Rh -2.71 0.63 -2.25", "Rh -1.34 -1.74 -2.24", "Rh 1.34 -1.74 -2.24", "Rh 0.00 0.63 -2.25"]}, "heaped": {"shape": "three-dimensional", "raised_atoms": 1, "distances_between_neighbours_ang": [2.74, 2.74, 2.74, 2.74, 2.82, 2.82, 2.87, 2.87], "each_atom's_nearest_in_the_slab_ang": ["Rh 2.70, Rh 2.73, Rh 2.78", "Rh 2.70, Rh 2.73, Rh 2.80", "Rh 2.70, Rh 2.74, Rh 2.80", "Rh 2.70, Rh 2.73, Rh 2.78", "Rh 4.36"], "heights_over_the_clean_slab's_highest_atom_but_H_ang": [2.25, 2.26, 2.26, 2.25, 4.11], "largest_move_of_a_slab_atom_but_H_ang": 0.04, "bader_charge_e": 0.25, "atoms'_Hirshfeld_moments_muB": [0.0, 0.0, 0.0, 0.0, 0.0], "moment_of_the_cell_muB": 0.0, "work_function_eV": 4.31, "binding_within_the_cluster_lifted_off_and_frozen_eV": 6.56, "binding_of_that_frozen_cluster_to_the_slab_eV": 7.9, "distance_to_its_periodic_image_ang": 6.9, "atoms_from_its_middle_ang": ["Ag 1.95 -0.50 -0.38", "Ag -1.95 0.50 -0.37", "Ag -0.54 -1.94 -0.37", "Ag 0.54 1.94 -0.38", "Ag 0.01 0.00 1.49"], "nearest_slab_atoms_ang": ["Rh -0.68 1.16 -2.66", "Rh 0.66 -1.17 -2.66", "Rh 0.66 3.49 -2.61", "Rh 3.36 -1.17 -2.61", "Rh -3.38 1.16 -2.60", "Rh -0.68 -3.50 -2.60", "Rh 2.03 1.17 -2.60", "Rh -2.04 -1.18 -2.60"]}}, "lone_adatom": {"binding_against_the_free_atom_eV": {"PBEsol": 2.79, "r²SCAN+rVV10": 2.87, "RPBE": 1.97}, "in_PBEsol": {"each_atom's_nearest_in_the_slab_ang": ["Rh 2.68, Rh 2.68, Rh 2.68"], "heights_over_the_clean_slab's_highest_atom_but_H_ang": [2.17], "largest_move_of_a_slab_atom_but_H_ang": 0.03, "bader_charge_e": 0.12, "atoms'_Hirshfeld_moments_muB": [0.0], "moment_of_the_cell_muB": 0.0, "work_function_eV": 4.77}}, "free_atom's_unpaired_electrons": {"PBEsol": 1.0, "r²SCAN+rVV10": 1.0, "RPBE": 1.0}, "bulk_metal_cohesive_energy_eV": {"PBEsol": 3.09, "r²SCAN+rVV10": 3.17, "RPBE": 2.02}, "clean_slab_in_PBEsol": {"work_function_eV": 5.29}, "other_runs": "Those of the lone adatom, the clean slab and the other references are in this pair's record of two atoms, and each smaller cluster's in its own.", "notes_on_the_results": {"doubts": ["The clean slab is magnetic in r²SCAN+rVV10, which may be an artefact, and the energies there include whatever of that magnetism the metal quenches."]}, "run_times": ["search for a cluster's structures on the learned potential PET-MAD-S v1.6.0 (69 atoms): 274 s on 8 vCPUs (AMD EPYC).", "search for a cluster's structures on the learned potential PET-OMat-S v1.0.0 (69 atoms): 186 s on 8 vCPUs (AMD EPYC).", "PBEsol points of a first look at a cluster (first steps chosen on PET-MAD-S v1.6.0, corrected to them), in the DFT code, 10 runs (69 atoms): 54 to 79 s each on 8 vCPUs (AMD EPYC, AMD EPYC 9755).", "PBEsol points of a first look at a cluster (first steps chosen on PET-OMat-S v1.0.0, corrected to them), in the DFT code, 11 runs (69 atoms): 47 to 110 s each on 8 vCPUs (AMD EPYC, AMD EPYC 9755, Intel Xeon).", "PBEsol points that relax a cluster, with the search for lower states (first steps chosen on PET-MAD-S v1.6.0, corrected to them), in the DFT code, 2 runs (69 atoms): 329 to 574 s each on 16 vCPUs (AMD EPYC, Intel Xeon).", "r²SCAN+rVV10 points that relax a cluster, with the search for lower states (first steps chosen on PET-MAD-S v1.6.0, corrected to them), in the DFT code, 2 runs (69 atoms): 449 to 1,506 s each on 16 vCPUs (AMD EPYC, Intel Xeon).", "RPBE points that relax a cluster, with the search for lower states (first steps chosen on PET-MAD-S v1.6.0, corrected to them), in the DFT code, 2 runs (69 atoms): 333 to 984 s each on 16 vCPUs (AMD EPYC, Intel Xeon).", "PBEsol single points of a cluster lifted off its slab, with the search for lower states, in the DFT code, 2 runs (5 atoms): 25 to 62 s each on 8 vCPUs (AMD EPYC, Intel Xeon)."]}